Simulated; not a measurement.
{"material": "P2₁3 RuSi(100) on P-3m1 La₂O₃(0001)", "family": "junctions of semiconductors and insulators", "design": {"substrate": "La2O3", "film": "RuSi", "fit": 1}, "method": "One abrupt interface between two stoichiometric slabs in vacuum, at 0 K, with the film strained to the substrate. Indices are on the axes of each space group's standard setting. Each crystal was relaxed beforehand in r²SCAN+rVV10 in VASP. The learned potential PET-MAD ranked its faces and endings, and with D3 chose the arrangement, and but for magnetic metals and some other magnets set the film's thinning and inner displacements and each slab's far face, which DFT holds as they are. r²SCAN+rVV10 in our DFT code (PAW, 480 eV, dipole correction) relaxed up to 6 Å on each side of the interface, and the same atoms of each slab alone, for up to three pairs of endings. The values are those of the pair with the highest work of separation less the cost of its two cuts, which is the potential's less what the bare slabs gain in DFT. Band edges are those of the unstrained bulk crystals in HSE06, plus any spin–orbit shift from r²SCAN in VASP, lined up by the atoms' potentials in each slab's middle, and followed to the interface along any field there.", "check_against_measurements": {"summary": "The valence offsets were compared with published measurements on 103 pairs, whatever face was measured, and the conduction offsets on 40, many of them derived from measured gaps. They were 0.91 and 0.93 eV off (root mean square). Half of the valence offsets were within 0.38 eV, but 19 missed by over 1 eV, and the worst by 3.9 eV. Sorted afterwards, those with a face that is said to be made neutral by a partly filled plane, or with a warning of a field, did no better than predicting no change, and those with a gap of over 6 eV were about 1.2 eV off. The work and the dipole are unchecked. About a fifth of the library was added after this comparison: most of its magnets, ordered alloys and semimetals, every crystal of over 24 atoms, and those with Pr, Nd or a noble gas.", "properties": {"valence offset": {"bar": "missed, with a mean error in a change of 0.92 eV, against a bar of 0.35 and 1.76 for predicting no change", "least_change_taken_as_resolved": "0.95 eV"}, "conduction offset": {"bar": "missed, with a mean error in a change of 0.70 eV, against a bar of 0.35 and 1.42 for predicting no change", "least_change_taken_as_resolved": "0.95 eV"}}}, "warnings": ["Nothing tests how far the two crystals would react in time, or whether this interface could be grown. Other faces, endings or oxygen contents can give very different values."], "caution": "Some of these results are doubtful; see the notes after them.", "substrate": {"formula": "La2O3", "space_group": "P-3m1", "lattice_lengths_A": [3.924, 3.924, 6.077], "face": "(0001)", "cells_in_the_ending": 1, "outer_planes_before_relaxing": "O, La at 0.7 Å, O at 2.1 Å", "on_the_relaxed_bare_face": "each element's outermost atom lies at a depth of 0.0 Å for O and 0.6 Å for La", "hse06_gap_eV": 5.27, "r2scan_rvv10_gap_without_spin_orbit_coupling_eV": 4.18, "spin_orbit_coupling_included": true, "bare_ionisation_energy_eV": 6.37, "bare_electron_affinity_eV": 1.09}, "film": {"formula": "RuSi", "space_group": "P2_13", "lattice_lengths_A": [4.701, 4.701, 4.701], "face": "(100)", "cells_in_the_ending": 1, "outer_planes_before_relaxing": "RuSi, RuSi at 1.1 Å, RuSi at 2.4 Å", "on_the_relaxed_bare_face": "each element's outermost atom lies at a depth of 0.0 Å for Ru and 0.1 Å for Si", "note": "The lattice lengths are the unstrained crystal's, and the bare levels the strained film's.", "hse06_gap_eV": 0.7, "r2scan_rvv10_gap_without_spin_orbit_coupling_eV": 0.3, "spin_orbit_coupling_included": true, "bare_ionisation_energy_eV": 4.97, "bare_electron_affinity_eV": 4.27}, "fit": "3 cells of RuSi(100) on 5 of La₂O₃(0001), with [011] along [1-100], in 66.7 Å² and 195 atoms; the film is strained by +2.2% and −1.6% in the plane and −0.2% along its normal", "values": {"valence_offset_eV": 2.78, "conduction_offset_eV": -1.79, "work_of_separation_J_per_m2": 1.63, "shortest_distance_across_A": 1.72, "interface_dipole_eV": 1.38, "alignment": "straddling (type I), with the lower conduction edge in RuSi and the higher valence edge in RuSi"}, "standard_errors": {}, "definitions": {"valence_offset_eV": "The film's valence edge less the substrate's.", "conduction_offset_eV": "The film's conduction edge less the substrate's.", "work_of_separation_J_per_m2": "The energy to part the interface into two relaxed slabs, with the film still strained.", "shortest_distance_across_A": "The shortest distance between an atom of the substrate and one of the film.", "interface_dipole_eV": "How far joining raises the film's levels against the substrate's, from where a common vacuum level puts them."}, "search": ["the learned potential PET-MAD, with D3's dispersion, relaxed 32 placings, and has a work of separation of 1.89 J/m² for this one", "La₂O₃ ends, before relaxing and in one cell of its face, in O, La at 0.7 Å, O at 2.1 Å", "RuSi ends, before relaxing and in one cell of its face, in RuSi, RuSi at 1.1 Å, RuSi at 2.4 Å", "RuSi is chiral, and the search may have laid it in either hand"], "other_endings": [], "bonding": "shortest distance across 1.72 Å (Si–O, the film's atom first); contacts within 1.17 times their covalent radii and 0.7 Å of both atoms' shortest: Si–O 3.0 per nm² at 1.72–1.76 Å, Ru–O 4.5 per nm² at 2.17–2.27 Å, Ru–La 6.0 per nm² at 2.88–3.90 Å, Si–La 7.5 per nm² at 3.33–3.69 Å", "structure": {"cell_A": [[0.0, 6.797, 0.0], [-9.81, -3.398, 0.0], [0.0, 0.0, 53.76]], "symbols": "O La O La O O La O La O O La O La O O La O La O O La O La O O La O La O O La O La O O La O La O O La O La O O La O La O O La O La O O La O La O O La O La O O La O La O O La O La O Ru Si Si Ru Ru Si Si Ru Ru Si Si Ru Ru Si Si Ru Ru Si Si Ru Ru Si Si Ru Ru Si Si Ru Ru Si Si Ru Ru Si Si Ru Ru Si Si Ru Ru Si Si Ru Ru Si Si Ru Ru Si Si Ru Ru Si Si Ru Ru Si Si Ru Ru Si Si Ru Ru Si Si Ru Ru Si Si Ru Ru Si Si Ru Ru Si Si Ru Ru Si Si Ru Ru Si Si Ru Ru Si Si Ru Ru Si Si Ru Ru Si Si Ru Ru Si Si Ru Ru Si Si Ru Ru Si Si Ru Ru Si Si Ru Ru Si Si Ru", "substrate_atoms": 75, "positions_from_the_learned_potential_A": [[-7.85, 2.26, 6.79], [-5.89, 1.13, 7.42], [-7.85, 0.01, 8.96], [-7.85, 2.26, 10.45], [-5.88, 1.13, 11.12], [-7.85, 2.27, 12.89], [-5.89, 1.13, 13.55], [-7.85, 0.0, 15.04], [-7.85, 2.27, 16.53], [-5.89, 1.13, 17.19], [-7.88, 2.24, 19.02], [-5.93, 1.18, 19.62], [-8.11, -0.25, 21.11], [-7.88, 2.34, 22.75], [-5.97, 1.19, 22.16], [-3.93, 2.26, 6.79], [-1.96, 1.13, 7.42], [-3.92, 0.01, 8.96], [-3.93, 2.26, 10.45], [-1.96, 1.13, 11.12], [-3.92, 2.27, 12.89], [-1.96, 1.13, 13.55], [-3.92, 0.0, 15.04], [-3.92, 2.27, 16.53], [-1.96, 1.13, 17.19], [-3.92, 2.21, 19.03], [-1.91, 1.08, 19.64], [-3.59, -0.18, 21.32], [-3.91, 2.11, 22.49], [-1.81, 0.96, 23.77], [-5.89, -1.14, 6.79], [-3.93, 4.53, 7.42], [-5.88, 3.4, 8.96], [-5.89, -1.13, 10.45], [-3.92, 4.53, 11.12], [-5.89, -1.13, 12.89], [-3.92, 4.53, 13.55], [-5.89, 3.4, 15.04], [-5.89, -1.13, 16.53], [-3.92, 4.53, 17.19], [-5.86, -1.04, 18.98], [-3.93, 4.52, 19.6], [-5.8, 3.75, 21.03], [-5.9, -1.1, 22.47], [-4.16, 4.29, 23.53], [-0.0, 2.26, 6.79], [-7.85, -2.27, 7.42], [-9.81, -3.39, 8.96], [-0.0, 2.26, 10.45], [-7.85, -2.26, 11.12], [-0.0, 2.27, 12.89], [-7.85, -2.27, 13.55], [0.0, 0.0, 15.04], [-0.0, 2.27, 16.53], [-7.85, -2.27, 17.19], [-0.05, 2.29, 18.92], [-7.87, -2.23, 19.63], [-9.69, -3.19, 21.2], [-9.69, -1.14, 22.76], [-7.72, -2.26, 23.32], [-1.96, 5.66, 6.79], [-0.0, 4.53, 7.42], [-1.96, 3.4, 8.96], [-1.96, 5.66, 10.45], [-9.81, 1.13, 11.12], [-1.96, 5.66, 12.89], [-0.0, 4.53, 13.55], [-1.96, 3.4, 15.04], [-1.96, 5.66, 16.53], [-0.0, 4.53, 17.19], [-1.92, 5.63, 18.98], [-9.8, 1.09, 19.66], [-2.11, 3.27, 21.31], [-2.16, 5.47, 22.85], [-0.08, 4.58, 22.99], [-2.39, 3.94, 46.97], [-3.51, -0.63, 46.96], [-0.79, 5.65, 46.25], [-5.17, 4.57, 46.1], [-2.75, 5.59, 44.76], [-5.12, -0.15, 44.76], [-4.56, 3.87, 43.9], [-3.5, 1.35, 43.74], [-2.63, 3.83, 42.53], [-3.5, -0.65, 42.38], [-0.81, 5.56, 41.57], [-5.14, 4.67, 41.41], [-2.72, 5.55, 40.19], [-5.14, -0.14, 40.05], [-4.55, 3.83, 39.22], [-3.5, 1.32, 39.06], [-2.64, 3.85, 37.84], [-3.5, -0.65, 37.7], [-0.81, 5.56, 36.88], [-5.14, 4.67, 36.71], [-2.72, 5.55, 35.49], [-5.14, -0.14, 35.36], [-4.55, 3.83, 34.53], [-3.5, 1.32, 34.37], [-2.64, 3.85, 33.15], [-3.5, -0.65, 33.01], [-0.81, 5.56, 32.19], [-5.14, 4.67, 32.02], [-2.72, 5.55, 30.8], [-5.14, -0.14, 30.66], [-4.55, 3.85, 29.84], [-3.51, 1.34, 29.68], [-2.64, 3.83, 28.46], [-3.49, -0.65, 28.35], [-0.78, 5.52, 27.5], [-5.1, 4.69, 27.32], [-2.72, 5.55, 26.18], [-5.17, -0.14, 25.84], [-4.32, 3.76, 25.15], [-3.49, 1.42, 25.21], [-8.93, -2.86, 46.97], [-0.24, 2.77, 46.96], [-7.34, -1.14, 46.25], [-1.9, 1.17, 46.1], [-9.29, -1.21, 44.76], [-1.85, 3.25, 44.76], [-1.29, 0.47, 43.9], [-0.23, 4.74, 43.74], [-9.17, -2.96, 42.53], [-0.23, 2.75, 42.38], [-7.35, -1.23, 41.57], [-1.87, 1.28, 41.41], [-9.26, -1.24, 40.19], [-1.87, 3.26, 40.05], [-1.28, 0.44, 39.22], [-0.23, 4.72, 39.06], [-9.18, -2.95, 37.84], [-0.23, 2.75, 37.7], [-7.35, -1.23, 36.88], [-1.87, 1.28, 36.71], [-9.26, -1.24, 35.49], [-1.87, 3.26, 35.36], [-1.28, 0.44, 34.53], [-0.23, 4.72, 34.37], [-9.18, -2.95, 33.15], [-0.23, 2.75, 33.01], [-7.35, -1.23, 32.19], [-1.87, 1.28, 32.02], [-9.26, -1.24, 30.8], [-1.87, 3.26, 30.66], [-1.3, 0.45, 29.83], [-0.24, 4.73, 29.7], [-9.18, -2.95, 28.47], [-0.22, 2.74, 28.38], [-7.36, -1.23, 27.49], [-1.84, 1.26, 27.41], [-9.39, -1.24, 26.17], [-1.84, 3.3, 25.96], [-1.09, 0.36, 25.27], [-0.03, 4.87, 25.11], [-5.66, 0.54, 46.97], [-6.78, 2.77, 46.96], [-4.07, 2.26, 46.25], [-8.44, 1.17, 46.1], [-6.02, 2.19, 44.76], [-8.39, 3.25, 44.76], [-7.83, 0.47, 43.9], [-6.77, -2.05, 43.74], [-5.9, 0.44, 42.53], [-6.77, 2.75, 42.38], [-4.08, 2.17, 41.57], [-8.41, 1.28, 41.41], [-5.99, 2.15, 40.19], [-8.41, 3.26, 40.05], [-7.82, 0.44, 39.22], [-6.77, -2.07, 39.06], [-5.91, 0.45, 37.84], [-6.77, 2.75, 37.7], [-4.08, 2.17, 36.88], [-8.41, 1.28, 36.71], [-5.99, 2.15, 35.49], [-8.41, 3.26, 35.36], [-7.82, 0.44, 34.53], [-6.77, -2.07, 34.37], [-5.91, 0.45, 33.15], [-6.77, 2.75, 33.01], [-4.08, 2.17, 32.19], [-8.41, 1.28, 32.02], [-5.99, 2.15, 30.8], [-8.41, 3.26, 30.66], [-7.82, 0.44, 29.85], [-6.76, -2.07, 29.66], [-5.9, 0.45, 28.47], [-6.72, 2.76, 28.31], [-4.1, 2.15, 27.46], [-8.37, 1.25, 27.46], [-6.07, 2.18, 26.09], [-8.46, 3.26, 26.02], [-7.65, 0.38, 25.37], [-6.83, -1.88, 25.22]], "relaxed_positions_A": [[-7.85, 2.26, 6.79], [-5.89, 1.13, 7.42], [-7.85, 0.01, 8.96], [-7.85, 2.26, 10.45], [-5.88, 1.13, 11.12], [-7.85, 2.27, 12.89], [-5.89, 1.13, 13.55], [-7.85, 0.0, 15.04], [-7.85, 2.27, 16.53], [-5.89, 1.13, 17.19], [-7.88, 2.25, 19.04], [-5.92, 1.17, 19.66], [-8.08, -0.23, 21.09], [-7.86, 2.33, 22.71], [-5.93, 1.19, 22.19], [-3.93, 2.26, 6.79], [-1.96, 1.13, 7.42], [-3.92, 0.01, 8.96], [-3.93, 2.26, 10.45], [-1.96, 1.13, 11.12], [-3.92, 2.27, 12.89], [-1.96, 1.13, 13.55], [-3.92, 0.0, 15.04], [-3.92, 2.27, 16.53], [-1.96, 1.13, 17.19], [-3.92, 2.22, 19.03], [-1.91, 1.08, 19.63], [-3.6, -0.17, 21.27], [-3.88, 2.13, 22.47], [-1.83, 0.98, 23.79], [-5.89, -1.14, 6.79], [-3.93, 4.53, 7.42], [-5.88, 3.4, 8.96], [-5.89, -1.13, 10.45], [-3.92, 4.53, 11.12], [-5.89, -1.13, 12.89], [-3.92, 4.53, 13.55], [-5.89, 3.4, 15.04], [-5.89, -1.13, 16.53], [-3.92, 4.53, 17.19], [-5.86, -1.06, 18.97], [-3.93, 4.52, 19.61], [-5.8, 3.73, 21.05], [-5.87, -1.11, 22.52], [-4.07, 4.31, 23.52], [-0.0, 2.26, 6.79], [-7.85, -2.27, 7.42], [-9.81, -3.39, 8.96], [-0.0, 2.26, 10.45], [-7.85, -2.26, 11.12], [0.0, 2.27, 12.89], [-7.85, -2.27, 13.55], [0.0, 0.0, 15.04], [0.0, 2.27, 16.53], [-7.85, -2.27, 17.19], [-0.03, 2.28, 18.92], [-7.86, -2.22, 19.65], [-9.81, -3.21, 21.23], [-9.7, -1.15, 22.76], [-7.73, -2.26, 23.29], [-1.96, 5.66, 6.79], [-0.0, 4.53, 7.42], [-1.96, 3.4, 8.96], [-1.96, 5.66, 10.45], [-9.81, 1.13, 11.12], [-1.96, 5.66, 12.89], [0.0, 4.53, 13.55], [-1.96, 3.4, 15.04], [-1.96, 5.66, 16.53], [0.0, 4.53, 17.19], [-1.92, 5.62, 18.97], [-9.8, 1.08, 19.68], [-2.07, 3.28, 21.27], [-2.08, 5.53, 22.76], [-0.05, 4.56, 22.99], [-2.38, 3.96, 47.02], [-3.5, -0.6, 47.01], [-0.79, 5.68, 46.3], [-5.16, 4.6, 46.15], [-2.75, 5.62, 44.81], [-5.11, -0.12, 44.81], [-4.55, 3.9, 43.95], [-3.49, 1.37, 43.79], [-2.62, 3.86, 42.58], [-3.49, -0.62, 42.43], [-0.8, 5.59, 41.62], [-5.13, 4.7, 41.46], [-2.71, 5.58, 40.24], [-5.13, -0.11, 40.1], [-4.54, 3.86, 39.27], [-3.49, 1.35, 39.11], [-2.64, 3.88, 37.89], [-3.49, -0.62, 37.75], [-0.8, 5.59, 36.93], [-5.13, 4.7, 36.76], [-2.71, 5.58, 35.54], [-5.13, -0.11, 35.41], [-4.54, 3.86, 34.58], [-3.49, 1.35, 34.42], [-2.64, 3.88, 33.2], [-3.49, -0.62, 33.06], [-0.8, 5.59, 32.24], [-5.13, 4.7, 32.07], [-2.71, 5.58, 30.85], [-5.13, -0.11, 30.71], [-4.54, 3.86, 29.87], [-3.5, 1.36, 29.76], [-2.63, 3.86, 28.52], [-3.48, -0.61, 28.38], [-0.79, 5.55, 27.52], [-5.13, 4.69, 27.37], [-2.74, 5.56, 26.22], [-5.18, -0.15, 25.86], [-4.32, 3.79, 25.14], [-3.51, 1.43, 25.24], [-8.92, -2.83, 47.02], [-0.23, 2.79, 47.01], [-7.33, -1.11, 46.3], [-1.89, 1.2, 46.15], [-9.29, -1.18, 44.81], [-1.84, 3.27, 44.81], [-1.28, 0.5, 43.95], [-0.22, 4.77, 43.79], [-9.16, -2.93, 42.58], [-0.22, 2.78, 42.43], [-7.34, -1.2, 41.62], [-1.86, 1.3, 41.46], [-9.25, -1.22, 40.24], [-1.86, 3.28, 40.1], [-1.27, 0.46, 39.27], [-0.22, 4.75, 39.11], [-9.18, -2.92, 37.89], [-0.22, 2.77, 37.75], [-7.34, -1.2, 36.93], [-1.86, 1.3, 36.76], [-9.25, -1.22, 35.54], [-1.86, 3.28, 35.41], [-1.27, 0.46, 34.58], [-0.22, 4.75, 34.42], [-9.18, -2.92, 33.2], [-0.22, 2.77, 33.06], [-7.34, -1.2, 32.24], [-1.86, 1.3, 32.07], [-9.25, -1.22, 30.85], [-1.86, 3.28, 30.71], [-1.29, 0.46, 29.87], [-0.23, 4.75, 29.75], [-9.17, -2.95, 28.52], [-0.22, 2.76, 28.4], [-7.4, -1.18, 27.53], [-1.88, 1.28, 27.46], [-9.43, -1.25, 26.2], [-1.88, 3.32, 25.99], [-1.1, 0.36, 25.28], [-0.03, 4.88, 25.14], [-5.65, 0.57, 47.02], [-6.77, 2.79, 47.01], [-4.06, 2.28, 46.3], [-8.43, 1.2, 46.15], [-6.02, 2.22, 44.81], [-8.38, 3.27, 44.81], [-7.82, 0.5, 43.95], [-6.76, -2.02, 43.79], [-5.89, 0.46, 42.58], [-6.76, 2.78, 42.43], [-4.07, 2.19, 41.62], [-8.4, 1.3, 41.46], [-5.98, 2.18, 40.24], [-8.4, 3.28, 40.1], [-7.81, 0.46, 39.27], [-6.76, -2.05, 39.11], [-5.91, 0.48, 37.89], [-6.76, 2.77, 37.75], [-4.07, 2.19, 36.93], [-8.4, 1.3, 36.76], [-5.98, 2.18, 35.54], [-8.4, 3.28, 35.41], [-7.81, 0.46, 34.58], [-6.76, -2.05, 34.42], [-5.91, 0.48, 33.2], [-6.76, 2.77, 33.06], [-4.07, 2.19, 32.24], [-8.4, 1.3, 32.07], [-5.98, 2.18, 30.85], [-8.4, 3.28, 30.71], [-7.81, 0.47, 29.88], [-6.75, -2.05, 29.71], [-5.87, 0.46, 28.52], [-6.72, 2.77, 28.35], [-4.1, 2.21, 27.57], [-8.36, 1.26, 27.5], [-6.01, 2.17, 26.14], [-8.47, 3.25, 26.02], [-7.67, 0.36, 25.39], [-6.84, -1.9, 25.26]], "largest_force_eV_per_A": 0.045}, "notes_on_the_results": {"warnings": ["Alone, the slab of RuSi has states deep in its gap, as a face that isn't fully reconstructed does. Its bare levels, the dipole and the work may therefore be far from a real surface's, and so may the line-up where the crystals hardly bond.", "The joined cell has next to no gap in r²SCAN, so the offsets depend on how the states there are filled."]}, "run_times": ["structure search with the learned potential PET-MAD and D3 (195 atoms): 325 s on 16 vCPUs (AMD EPYC).", "r²SCAN+rVV10 potentials and edges of a bulk crystal in our DFT code, 2 runs (5 to 8 atoms): 6 s each on 16 vCPUs (AMD EPYC).", "HSE06 band edges of a bulk crystal in our DFT code, 2 runs (5 to 8 atoms): 7 to 9 s each on 16 vCPUs (AMD EPYC).", "r²SCAN+rVV10 relaxation of a slab in our DFT code, 3 runs (75 to 195 atoms): 42 to 1,289 s each on 16 vCPUs (AMD EPYC, Intel Xeon).", "r²SCAN+rVV10 single point of a slab in our DFT code, 3 runs (75 to 195 atoms): 17 to 204 s each on 16 vCPUs (AMD EPYC)."]}